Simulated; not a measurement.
{"material": "Pm-3m HoMg(110) on Pnnm RuAs₂(010)", "family": "metals on semiconductors and insulators", "design": {"substrate": "RuAs2", "film": "HoMg", "fit": 1}, "method": "One abrupt interface between two stoichiometric slabs in vacuum, at 0 K, with the film strained to the substrate. Indices are on the axes of each space group's standard setting. Each crystal was relaxed beforehand in r²SCAN+rVV10 in VASP. The learned potential PET-MAD ranked its faces and endings, and with D3 chose the arrangement, and but for magnetic metals and some other magnets set the film's thinning and inner displacements and each slab's far face, which DFT holds as they are. r²SCAN+rVV10 in our DFT code (PAW, 480 eV, dipole correction) relaxed up to 6 Å on each side of the interface, and the same atoms of each slab alone, for up to three pairs of endings. The values are those of the pair with the highest work of separation less the cost of its two cuts, which is the potential's less what the bare slabs gain in DFT. Band edges are those of the unstrained bulk crystals in HSE06, plus any spin–orbit shift from r²SCAN in VASP, lined up by the atoms' potentials in each slab's middle, and followed to the interface along any field there.", "check_against_measurements": {"summary": "The barriers were compared with published measurements on 249 pairs, whatever face was measured and with a pair's two barriers related by its measured gap, and were 0.45 eV off for electrons and 0.53 for holes (root mean square), with the largest misses on wide gaps. Their differences between two substrates under one metal beat predicting none, though for electrons only narrowly without the gaps of over 5 eV, but those between two metals on one substrate didn't: they were 0.44 eV off against 0.38, though 70% of those measured at 0.2 eV or more had the right sign. The works were compared with those of 62 pairs, mostly from liquid drops on ceramics or glass and then raised by 28% (the median by which the solid metals' calculated surface energies exceed their liquids' measured surface tensions), and were 0.76 J/m² too high on average, most of all on nitrides, SiC and diamond, and their differences were worse than predicting none (1.04 against 0.54 J/m²). The dipole is unchecked. Where two metals' barriers were calculated to differ by 0.65 eV or more, the measured difference was typically a third of that, so a ranking of metals is the calculation's, and may not hold in real contacts. The 25 electron barriers that were calculated at 0.6 eV or less, with 1.5 eV or more for holes, were 0.5 eV too low on average. About a fifth of the library was added after this comparison: most of its magnets, ordered alloys and semimetals, every crystal of over 24 atoms, and those with Pr, Nd or a noble gas. Eleven electron barriers with those metals, seven of them Cr's, were then 0.77 eV off, or 0.43 without Cr on BN, which was 2.2 eV too low. Three more were stopped unfinished.", "properties": {"electron barrier": {"bar": "missed, with an error in a change of substrate of 0.63 eV, against a bar of 0.40 and 1.31 for predicting no change", "least_change_taken_as_resolved": "0.65 eV"}, "hole barrier": {"bar": "missed, with an error in a change of substrate of 0.80 eV, against a bar of 0.40 and 1.71 for predicting no change", "least_change_taken_as_resolved": "0.8 eV"}}, "failed": {"a barrier's change between two metals on one substrate": "an error of 0.44 eV, against a bar of 0.40 and 0.38 for predicting no change", "work of separation": "an error in a change of 1.04 J/m², against a bar of 0.45 and 0.54 for predicting no change"}}, "known_limit": "Against measurements of liquid metals on crystals with a gap, this method's works of separation did worse than predicting no change. They are those of ideal, clean faces, and can be many times the measured ones, above all on diamond, SiC and nitrides. Where our DFT code holds a lanthanide's 4f shell in the core, it uses pslibrary's PAW files with an added f projector. That projector was set by agreement with VASP, so a repeat in VASP isn't wholly independent.", "warnings": ["The 4f electrons of Ho are held in the core, as for a trivalent atom, by pslibrary's PAW files with an added f projector that was set by agreement with VASP.", "Nothing tests how far the two crystals would react in time, or whether this interface could be grown. Other faces, endings or oxygen contents can give very different values."], "caution": "Some of these results are doubtful; see the notes after them.", "substrate": {"formula": "RuAs2", "space_group": "Pnnm", "lattice_lengths_A": [5.427, 6.193, 2.992], "face": "(010)", "cells_in_the_ending": 1, "outer_planes_before_relaxing": "As, Ru at 0.8 Å, As at 1.7 Å", "on_the_relaxed_bare_face": "each element's outermost atom lies at a depth of 0.0 Å for As and 1.0 Å for Ru", "hse06_gap_eV": 1.0, "r2scan_rvv10_gap_without_spin_orbit_coupling_eV": 0.62, "spin_orbit_coupling_included": true, "bare_ionisation_energy_eV": 5.89, "bare_electron_affinity_eV": 4.89}, "film": {"formula": "HoMg", "space_group": "Pm-3m", "lattice_lengths_A": [3.764, 3.764, 3.764], "face": "(110)", "cells_in_the_ending": 1, "outer_planes_before_relaxing": "HoMg, HoMg at 2.7 Å", "on_the_relaxed_bare_face": "each element's outermost atom lies at a depth of 0.0 Å for Mg and 0.3 Å for Ho", "note": "The lattice lengths are the unstrained crystal's, and the bare levels the strained film's.", "bare_work_function_eV": 3.77}, "fit": "4 cells of HoMg(110) on 5 of RuAs₂(010), with [1-10] along [100], in 81.2 Å² and 160 atoms; the film is strained by +2.0% and −0.6% in the plane and +0.3% along its normal", "values": {"electron_barrier_eV": 0.07, "hole_barrier_eV": 0.93, "work_of_separation_J_per_m2": 2.66, "shortest_distance_across_A": 2.56, "interface_dipole_eV": -1.19}, "standard_errors": {"electron_barrier_eV": 0.2, "hole_barrier_eV": 0.2, "interface_dipole_eV": 0.2}, "definitions": {"electron_barrier_eV": "The substrate's conduction edge less the Fermi level.", "hole_barrier_eV": "The Fermi level less the substrate's valence edge.", "work_of_separation_J_per_m2": "The energy to part the interface into two relaxed slabs, with the film still strained.", "shortest_distance_across_A": "The shortest distance between an atom of the substrate and one of the film.", "interface_dipole_eV": "How far joining raises the film's levels against the substrate's, from where a common vacuum level puts them.", "standard_errors": "Rough allowances for tied endings, a field in a slab, charge in r²SCAN's bands or a semimetal's gap on the k-mesh. They aren't statistical, and leave out the method's own error."}, "search": ["the learned potential PET-MAD, with D3's dispersion, relaxed 32 placings, and has a work of separation of 2.78 J/m² for this one", "RuAs₂ ends, before relaxing and in one cell of its face, in As, Ru at 0.8 Å, As at 1.7 Å", "HoMg ends, before relaxing and in one cell of its face, in HoMg, HoMg at 2.7 Å", "the potential has no spin, and was given Y in place of Ho"], "other_endings": [], "bonding": "shortest distance across 2.56 Å (Mg–As, the film's atom first); contacts within 1.17 times their covalent radii and 0.7 Å of both atoms' shortest: Mg–As 7.4 per nm² at 2.56–2.76 Å, Ho–As 13.5 per nm² at 2.79–3.47 Å, Ho–Ru 8.6 per nm² at 2.84–3.06 Å, Mg–Ru 2.5 per nm² at 3.17 Å", "structure": {"cell_A": [[0.0, 5.427, 0.0], [-14.958, 0.0, 0.0], [0.0, 0.0, 50.4]], "symbols": "As Ru As As Ru As As Ru As As Ru As As Ru As As Ru As As Ru As As Ru As As Ru As As Ru As As Ru As As Ru As As Ru As As Ru As As Ru As As Ru As As Ru As As Ru As As Ru As As Ru As As Ru As As Ru As As Ru As As Ru As As Ru As As Ru As As Ru As As Ru As As Ru As As Ru As As Ru As As Ru As As Ru As As Ru As As Ru As As Ru As As Ru As As Ru As As Ru As As Ru As Ho Mg Ho Mg Ho Mg Ho Mg Ho Mg Ho Mg Ho Mg Ho Mg Ho Mg Ho Mg Ho Mg Ho Mg Ho Mg Ho Mg Ho Mg Ho Mg Ho Mg Ho Mg Ho Mg Ho Mg", "substrate_atoms": 120, "positions_from_the_learned_potential_A": [[-11.96, 4.52, 7.18], [-10.47, 2.79, 8.13], [-11.96, 0.96, 8.84], [-10.46, 3.65, 10.31], [-11.96, 0.01, 11.12], [-10.46, 1.77, 11.95], [-11.97, 4.5, 13.38], [-10.47, 2.71, 14.21], [-11.97, 0.93, 15.03], [-10.47, 3.64, 16.48], [-11.97, 0.0, 17.3], [-10.47, 1.79, 18.13], [-11.97, 4.5, 19.57], [-10.47, 2.71, 20.4], [-11.97, 0.93, 21.23], [-10.47, 3.64, 22.67], [-11.97, 0.0, 23.5], [-10.47, 1.79, 24.32], [-11.97, 4.46, 25.68], [-10.48, 2.72, 26.54], [-11.97, 0.91, 27.28], [-10.51, 3.73, 28.7], [-11.97, 0.03, 29.51], [-10.62, 1.9, 30.31], [-8.97, 4.52, 7.18], [-7.48, 2.79, 8.13], [-8.97, 0.96, 8.84], [-7.47, 3.65, 10.31], [-8.97, 0.01, 11.12], [-7.47, 1.77, 11.95], [-8.98, 4.5, 13.38], [-7.48, 2.71, 14.21], [-8.98, 0.93, 15.03], [-7.48, 3.64, 16.48], [-8.98, 0.0, 17.3], [-7.48, 1.79, 18.13], [-8.98, 4.5, 19.57], [-7.48, 2.71, 20.4], [-8.98, 0.93, 21.23], [-7.48, 3.64, 22.67], [-8.98, 0.0, 23.5], [-7.48, 1.79, 24.32], [-8.97, 4.49, 25.73], [-7.51, 2.71, 26.62], [-8.99, 0.91, 27.38], [-7.6, 3.69, 28.86], [-9.19, 0.04, 29.67], [-7.71, 1.77, 30.55], [-5.98, 4.52, 7.18], [-4.49, 2.79, 8.13], [-5.98, 0.96, 8.84], [-4.48, 3.65, 10.31], [-5.98, 0.01, 11.12], [-4.48, 1.77, 11.95], [-5.98, 4.5, 13.38], [-4.49, 2.71, 14.21], [-5.98, 0.93, 15.03], [-4.49, 3.64, 16.48], [-5.98, 0.0, 17.3], [-4.49, 1.79, 18.13], [-5.98, 4.5, 19.57], [-4.49, 2.71, 20.4], [-5.98, 0.93, 21.23], [-4.49, 3.64, 22.67], [-5.98, 0.0, 23.5], [-4.49, 1.79, 24.32], [-5.99, 4.5, 25.8], [-4.49, 2.74, 26.68], [-6.02, 0.92, 27.49], [-4.49, 3.87, 28.93], [-6.31, 5.42, 29.81], [-4.49, 1.52, 30.48], [-2.99, 4.52, 7.18], [-1.5, 2.79, 8.13], [-2.98, 0.96, 8.84], [-1.49, 3.65, 10.31], [-2.99, 0.01, 11.12], [-1.49, 1.77, 11.95], [-2.99, 4.5, 13.38], [-1.5, 2.71, 14.21], [-2.99, 0.93, 15.03], [-1.5, 3.64, 16.48], [-2.99, 0.0, 17.3], [-1.5, 1.79, 18.13], [-2.99, 4.5, 19.57], [-1.5, 2.71, 20.4], [-2.99, 0.93, 21.23], [-1.5, 3.64, 22.67], [-2.99, 0.0, 23.5], [-1.5, 1.79, 24.32], [-2.99, 4.5, 25.8], [-1.48, 2.71, 26.62], [-2.96, 0.91, 27.49], [-1.38, 3.69, 28.86], [-2.67, 5.42, 29.8], [-1.27, 1.77, 30.55], [-14.96, 4.52, 7.18], [-13.46, 2.79, 8.13], [-14.95, 0.96, 8.84], [-13.46, 3.65, 10.31], [-14.95, 0.01, 11.12], [-13.46, 1.77, 11.95], [0.0, 4.5, 13.38], [-13.46, 2.71, 14.21], [0.0, 0.93, 15.03], [-13.46, 3.64, 16.48], [0.0, 0.0, 17.3], [-13.46, 1.79, 18.13], [0.0, 4.5, 19.57], [-13.46, 2.71, 20.4], [0.0, 0.93, 21.23], [-13.46, 3.64, 22.67], [0.0, 0.0, 23.5], [-13.46, 1.79, 24.32], [-0.01, 4.48, 25.73], [-13.46, 2.72, 26.54], [-14.95, 0.91, 27.38], [-13.43, 3.73, 28.7], [-14.75, 0.04, 29.67], [-13.32, 1.91, 30.31], [-0.75, 4.02, 43.04], [-2.62, 1.31, 43.22], [-0.75, 1.32, 40.52], [-2.62, 4.03, 40.42], [-0.75, 4.03, 37.78], [-2.62, 1.32, 37.78], [-0.81, 1.31, 35.23], [-2.69, 4.03, 34.84], [-0.91, 4.11, 31.97], [-2.79, 1.3, 32.64], [-4.49, 4.02, 43.04], [-6.36, 1.31, 43.22], [-4.49, 1.32, 40.52], [-6.36, 4.03, 40.42], [-4.49, 4.03, 37.78], [-6.36, 1.32, 37.78], [-4.49, 1.32, 35.28], [-6.29, 4.03, 34.84], [-4.49, 4.1, 31.8], [-6.2, 1.3, 32.64], [-8.23, 4.02, 43.04], [-10.1, 1.31, 43.22], [-8.23, 1.32, 40.52], [-10.09, 4.03, 40.42], [-8.22, 4.03, 37.78], [-10.09, 1.32, 37.78], [-8.17, 1.31, 35.24], [-10.07, 4.02, 34.82], [-8.07, 4.12, 31.97], [-9.91, 1.24, 32.66], [-11.97, 4.02, 43.04], [-13.84, 1.31, 43.22], [-11.97, 1.32, 40.52], [-13.83, 4.03, 40.42], [-11.96, 4.03, 37.78], [-13.83, 1.32, 37.78], [-11.97, 1.31, 35.17], [-13.86, 4.02, 34.82], [-11.96, 3.96, 31.88], [-14.01, 1.23, 32.66]], "relaxed_positions_A": [[-11.96, 4.52, 7.18], [-10.47, 2.79, 8.13], [-11.96, 0.96, 8.84], [-10.46, 3.65, 10.31], [-11.96, 0.01, 11.12], [-10.46, 1.77, 11.95], [-11.97, 4.5, 13.38], [-10.47, 2.71, 14.21], [-11.97, 0.93, 15.03], [-10.47, 3.64, 16.48], [-11.97, 0.0, 17.3], [-10.47, 1.79, 18.13], [-11.97, 4.5, 19.57], [-10.47, 2.71, 20.4], [-11.97, 0.93, 21.23], [-10.47, 3.64, 22.67], [-11.97, 0.0, 23.5], [-10.47, 1.79, 24.32], [-11.97, 4.46, 25.7], [-10.46, 2.71, 26.54], [-11.97, 0.91, 27.29], [-10.5, 3.71, 28.74], [-11.97, 0.05, 29.51], [-10.58, 1.88, 30.34], [-8.97, 4.52, 7.18], [-7.48, 2.79, 8.13], [-8.97, 0.96, 8.84], [-7.47, 3.65, 10.31], [-8.97, 0.01, 11.12], [-7.47, 1.77, 11.95], [-8.98, 4.5, 13.38], [-7.48, 2.71, 14.21], [-8.98, 0.93, 15.03], [-7.48, 3.64, 16.48], [-8.98, 0.0, 17.3], [-7.48, 1.79, 18.13], [-8.98, 4.5, 19.57], [-7.48, 2.71, 20.4], [-8.98, 0.93, 21.23], [-7.48, 3.64, 22.67], [-8.98, 0.0, 23.5], [-7.48, 1.79, 24.32], [-8.97, 4.49, 25.75], [-7.5, 2.71, 26.61], [-8.98, 0.92, 27.4], [-7.58, 3.65, 28.88], [-9.18, 0.03, 29.72], [-7.65, 1.75, 30.55], [-5.98, 4.52, 7.18], [-4.49, 2.79, 8.13], [-5.98, 0.96, 8.84], [-4.48, 3.65, 10.31], [-5.98, 0.01, 11.12], [-4.48, 1.77, 11.95], [-5.98, 4.5, 13.38], [-4.49, 2.71, 14.21], [-5.98, 0.93, 15.03], [-4.49, 3.64, 16.48], [-5.98, 0.0, 17.3], [-4.49, 1.79, 18.13], [-5.98, 4.5, 19.57], [-4.49, 2.71, 20.4], [-5.98, 0.93, 21.23], [-4.49, 3.64, 22.67], [-5.98, 0.0, 23.5], [-4.49, 1.79, 24.32], [-5.98, 4.49, 25.79], [-4.49, 2.71, 26.66], [-6.02, 0.91, 27.48], [-4.49, 3.79, 28.94], [-6.3, 5.39, 29.81], [-4.49, 1.51, 30.54], [-2.99, 4.52, 7.18], [-1.5, 2.79, 8.13], [-2.98, 0.96, 8.84], [-1.49, 3.65, 10.31], [-2.99, 0.01, 11.12], [-1.49, 1.77, 11.95], [-2.99, 4.5, 13.38], [-1.5, 2.71, 14.21], [-2.99, 0.93, 15.03], [-1.5, 3.64, 16.48], [-2.99, 0.0, 17.3], [-1.5, 1.79, 18.13], [-2.99, 4.5, 19.57], [-1.5, 2.71, 20.4], [-2.99, 0.93, 21.23], [-1.5, 3.64, 22.67], [-2.99, 0.0, 23.5], [-1.5, 1.79, 24.32], [-2.99, 4.49, 25.79], [-1.48, 2.71, 26.61], [-2.96, 0.91, 27.48], [-1.4, 3.65, 28.88], [-2.68, 5.39, 29.81], [-1.32, 1.75, 30.55], [-14.96, 4.52, 7.18], [-13.46, 2.79, 8.13], [-14.95, 0.96, 8.84], [-13.46, 3.65, 10.31], [-14.95, 0.01, 11.12], [-13.46, 1.77, 11.95], [0.0, 4.5, 13.38], [-13.46, 2.71, 14.21], [0.0, 0.93, 15.03], [-13.46, 3.64, 16.48], [0.0, 0.0, 17.3], [-13.46, 1.79, 18.13], [0.0, 4.5, 19.57], [-13.46, 2.71, 20.4], [0.0, 0.93, 21.23], [-13.46, 3.64, 22.67], [0.0, 0.0, 23.5], [-13.46, 1.79, 24.32], [-0.01, 4.49, 25.75], [-13.47, 2.71, 26.54], [-14.95, 0.92, 27.4], [-13.44, 3.71, 28.74], [-14.76, 0.03, 29.72], [-13.35, 1.88, 30.34], [-0.75, 4.04, 43.05], [-2.62, 1.33, 43.23], [-0.75, 1.34, 40.53], [-2.62, 4.05, 40.43], [-0.75, 4.05, 37.79], [-2.62, 1.34, 37.79], [-0.8, 1.35, 35.26], [-2.68, 4.08, 34.87], [-0.91, 4.12, 31.96], [-2.77, 1.29, 32.69], [-4.49, 4.04, 43.05], [-6.36, 1.33, 43.23], [-4.49, 1.34, 40.53], [-6.36, 4.05, 40.43], [-4.49, 4.05, 37.79], [-6.36, 1.34, 37.79], [-4.49, 1.38, 35.33], [-6.29, 4.08, 34.87], [-4.49, 4.08, 31.8], [-6.2, 1.3, 32.69], [-8.23, 4.04, 43.05], [-10.1, 1.33, 43.23], [-8.23, 1.34, 40.53], [-10.1, 4.05, 40.43], [-8.23, 4.05, 37.79], [-10.1, 1.34, 37.79], [-8.17, 1.35, 35.26], [-10.08, 4.04, 34.85], [-8.07, 4.12, 31.96], [-10.07, 1.15, 32.73], [-11.97, 4.04, 43.05], [-13.84, 1.33, 43.23], [-11.97, 1.34, 40.53], [-13.84, 4.05, 40.43], [-11.97, 4.05, 37.79], [-13.84, 1.34, 37.79], [-11.97, 1.34, 35.25], [-13.85, 4.03, 34.86], [-11.97, 3.89, 31.88], [-13.86, 1.15, 32.73]], "largest_force_eV_per_A": 0.067}, "notes_on_the_results": {"warnings": ["The Fermi level has reached r²SCAN's own conduction band, whose carriers hold it back, so the barriers are less sure. The edges are read just behind the relaxed atoms."]}, "run_times": ["structure search with the learned potential PET-MAD and D3 (160 atoms): 297 s on 16 vCPUs (AMD EPYC).", "r²SCAN+rVV10 potentials and edges of a bulk crystal in our DFT code (6 atoms): 9 s on 16 vCPUs (AMD EPYC).", "HSE06 band edges of a bulk crystal in our DFT code (6 atoms): 8 s on 16 vCPUs (AMD EPYC).", "r²SCAN+rVV10 relaxation of a slab in our DFT code, 3 runs (40 to 160 atoms): 42 to 1,450 s each on 16 vCPUs (AMD EPYC).", "r²SCAN+rVV10 single point of a slab in our DFT code, 3 runs (40 to 160 atoms): 40 to 594 s each on 16 vCPUs (AMD EPYC)."]}